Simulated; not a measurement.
{"formula": "Pd13In9", "space_group": "C2/m", "property": "Bader charges", "method": {"name": "r²SCAN, with Bader's analysis of the density", "program": "our DFT code", "known_error": "In our tests on over 100 crystals, our DFT code's and VASP's mean charges of an element differed by 0.01 e in the median, and by about 0.3 e at most, in perchlorates, where our DFT code's match a calculation with all the electrons."}, "notes": ["Sites are numbered by element in the order of the structure's list, and are given only where an element's atoms differ by 0.05 e or more.", "A Bader charge is not an oxidation state: in a salt it's usually smaller, and in an alloy it also counts how the atoms share the space.", "Our own script averages the atoms' charges, and gives any maximum of the density on a bond between two like atoms of a non-metal or metalloid to those atoms.", "Electrons between the atoms, as in an electride, count as an atom's unless the density has a maximum there."], "structure": {"cell": {"a": 11.212, "b": 8.848, "c": 9.533, "beta": 125.88}, "sites": [["Pd", "2a", 0, 0, 0], ["Pd", "4f", 0.25, 0.25, 0.5], ["Pd", "4h", 0, 0.2555, 0.5], ["Pd", "4i", 0.2574, 0, 0.01], ["Pd", "4i", 0.4528, 0, 0.6805], ["Pd", "8j", 0.1957, 0.262, 0.159], ["In", "2b", 0, 0.5, 0], ["In", "4i", 0.1747, 0, 0.614], ["In", "4i", 0.2953, 0, 0.3328], ["In", "8j", 0.0388, 0.2103, 0.809]], "relaxed_in": "r²SCAN", "starting_structure": "a guess, made by putting other elements into another crystal's structure, and relaxing or resizing it with learned potentials"}, "values": {"mean_charges_e": {"Pd": -0.47, "In": 0.68}, "charges_of_unlike_sites_e": {"Pd1": -0.46, "Pd2": -0.44, "Pd3": -0.51, "Pd4": -0.43, "Pd5": -0.5, "Pd6": -0.49, "In1": 0.62, "In2": 0.66, "In3": 0.73, "In4": 0.69}, "mean_basin_volumes_Å3": {"Pd": 17.8, "In": 16.8}}, "ground_state": {"method": "r²SCAN", "program": "our DFT code", "energy_above_hull_meV_per_atom": 0, "magnetic_order": "none"}, "run_times": {"this_property": ["Our DFT code, r²SCAN single point with Bader charges (22 atoms, 245 k-points): 44 s on 16 vCPUs (Intel Xeon)."]}}